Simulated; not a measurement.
{"subject": "Diffusion of F as an interstitial along the Σ3 (112)[1-10] symmetric tilt boundary of RhAl (CsCl type)", "series": ["Interstitials diffusing along the Σ3 (112)[1-10] symmetric tilt boundary of RhAl (CsCl type), in which the moving element changes", "Diffusion of F as an interstitial along grain boundaries of RhAl (CsCl type), in which the boundary changes"], "method": "Plane-wave PAW r²SCAN, at a cutoff of 570 eV, with no spin–orbit coupling, zero-point energy, tunnelling or entropy. The periodic cell has 192 sites and one defect, 9.9 Å from its images. Its size is fixed, as are the atoms at its second boundary, 14.8 Å away. The perfect crystal's cell has 128 sites, and meshes that are about as dense. The perfect crystal's lowest form was also relaxed in r²SCAN in a cell of 432 sites. That changes its lowest energy by -0.12 eV in r²SCAN, and the segregation energies count from there. PBEsol and RPBE take r²SCAN's change. The perfect crystal's barriers are still the smaller cell's. A learned potential proposed the defect's forms and the hops between them, some of several atoms at once, within about 4.5 Å of the boundary. An optimiser of ours then relaxed on r²SCAN's forces the forms that might be lowest, and the forms and saddles of the lowest routes, aiming at 0.03 eV/Å, on 4 k-points and with a Gaussian smearing of 0.25 eV. Those runs had no spin. Hops in which atoms pass from site to site in a ring round the cell, or that take an antisite about half its width from the rest of the defect, were left out. Each relaxed hop was traced from end to end, in steps that move no atom by more than about 1 Å, so a short one may have no points but its ends and its top. No frequencies were calculated. Each energy is a single point on 22 k-points, with a search for lower electronic states, extrapolated from a smearing of 0.15 eV. There the program solves a few k-points and interpolates to the rest, and the search's trials take a coarser mesh. The other methods are such single points on r²SCAN's deciding structures, on 22 k-points, scaled to their own volume of RhAl: PBEsol (510 eV, lengths × 0.9977) and RPBE (510 eV, lengths × 1.0142). Lengths, charges and moments are r²SCAN's. A route is a chain of hops that carries F on without end, at least partly along the named direction, and its migration barrier is its highest point over that defect's lowest form. Each migration barrier counts from the lowest state in its own cell, so where the boundary binds the mover it can have a higher one than the crystal and still carry more.", "known_errors": "In random cases without a gap, a second search, twice as hard and on another potential, changed the easiest direction's value by 0.03 eV on average (2% of the mean value), and by over 0.1 eV in 4 of 32, and the other direction's by 0.02 eV on average (1% of the mean value), and by over 0.1 eV in 3 of 32. In tests, mostly of metals' grain boundaries, a new search in a cell of about twice the area changed the easiest direction's value by 0.15 eV on average (8% of the mean value), and by over 0.1 eV in 7 of 12, and the other direction's by 0.13 eV on average (6% of the mean value), and by over 0.1 eV in 3 of 11. One ordered boundary or interface at 0 K isn't a real one, which is more disordered and has many routes. ", "lab_check": "Too few measurements could be compared to pass or fail our migration barriers in conducting compounds. The mean error of r²SCAN was 1.56 eV for 3 loosely measured activation energies of guests in films of TiN (205% of their size, with all of ours too high). Such measurements disagree widely, and a film may have open gaps between its grains.", "clean_boundary": {"method": "r²SCAN", "crystal": "CsCl type", "sigma": 3, "disorientation_deg": 60.0, "energy_J_m2": 0.646, "excess_volume_A": 0.18, "work_of_separation_J_m2": 3.93, "roomiest_hole_radius_A": 1.9, "roomiest_hole_radius_in_the_bulk_A": 1.67, "repeat_in_coincidence_cells": 1, "found_by": "A search of 1,212 trials on interatomic potentials, ranked by the learned PET-MAD, varied the grains' slide, the boundary's number of atoms and its repeat, at the crystal's composition. r²SCAN relaxed the lowest candidates, and this is the lowest of those that ended soundly, or the simplest that ties with it."}, "in_the_perfect_crystal": [{"defect": "F as an interstitial", "searched": {"PET-MAD": {"starts": 19, "forms": 1, "paths": 7}, "r²SCAN": {"forms": 1, "paths": 1}}, "forms": [{"form": "A", "F": {"neighbours_A": {"Al": [1.77, 1.77]}, "next_atom_beyond_those_A": 2.35, "Voronoi_volume_A3": 9.7, "Bader_charge_e": -1.02}, "over_the_lowest_form_eV": {"r²SCAN": 0.0}}], "main_hops": [{"hop": 1, "between_forms": ["A", "A"], "atoms_that_move_A": [["F", 2.1]], "F_at_the_top": {"neighbours_A": {"Al": [1.74, 2.28, 2.29], "Rh": [2.05, 2.06]}, "next_atom_beyond_those_A": 2.8, "Voronoi_volume_A3": 9.9, "Bader_charge_e": -0.97}, "top_over_its_two_ends_eV": {"r²SCAN": [0.66, 0.66]}, "top_over_the_lowest_form_eV": {"r²SCAN": 0.66}}], "lowest_route_in_any_direction": {"hops_in_a_repeat": 2, "repeat_A": 2.98, "highest_hop": 1, "migration_barrier_eV": {"r²SCAN": 0.66, "PBEsol": 0.5, "RPBE": 0.54}}}], "at_the_boundary": [{"defect": "F as an interstitial", "searched": {"PET-MAD": {"starts": 80, "forms": 11, "paths": 110}, "r²SCAN": {"forms": 6, "paths": 11, "further_tops_looked_at": 7}}, "forms": [{"form": "A", "F": {"height_A": 0.0, "neighbours_A": {"Al": [1.81, 1.81, 2.01]}, "next_atom_beyond_those_A": 2.33, "Voronoi_volume_A3": 10.1, "Bader_charge_e": -1.07}, "over_the_lowest_form_eV": {"r²SCAN": 0.0}}, {"form": "B", "F": {"height_A": 0.0, "neighbours_A": {"Al": [1.72, 1.72]}, "next_atom_beyond_those_A": 2.5, "Voronoi_volume_A3": 11.0, "Bader_charge_e": -1.03}, "over_the_lowest_form_eV": {"r²SCAN": 0.26}}, {"form": "C", "F": {"height_A": 0.0, "neighbours_A": {"Al": [1.71]}, "next_atom_beyond_those_A": 2.13, "Voronoi_volume_A3": 11.4}, "over_the_lowest_form_eV": {"r²SCAN": 0.98}}, {"form": "D", "F": {"height_A": 1.35, "neighbours_A": {"Al": [1.8, 1.83], "Rh": [2.18, 2.19]}, "next_atom_beyond_those_A": 2.62, "Voronoi_volume_A3": 10.4, "Bader_charge_e": -0.99}, "over_the_lowest_form_eV": {"r²SCAN": 1.06}}, {"form": "E", "F": {"height_A": 1.14, "neighbours_A": {"Al": [1.79, 1.8]}, "next_atom_beyond_those_A": 2.29, "Voronoi_volume_A3": 10.1, "Bader_charge_e": -1.01}, "over_the_lowest_form_eV": {"r²SCAN": 1.24}}], "main_hops": [{"hop": 1, "between_forms": ["B", "A"], "atoms_that_move_A": [["F", 1.16]], "F_at_the_top": {"height_A": 0.0, "neighbours_A": {"Al": [1.72, 1.72]}, "next_atom_beyond_those_A": 2.5, "Voronoi_volume_A3": 11.0, "Bader_charge_e": -1.03}, "top": "Its higher end, as no barrier was found between the two.", "top_over_its_two_ends_eV": {"r²SCAN": [0.0, 0.26]}, "top_over_the_lowest_form_eV": {"r²SCAN": 0.26}}, {"hop": 2, "between_forms": ["A", "C"], "atoms_that_move_A": [["F", 2.1]], "F_at_the_top": {"height_A": 0.0, "neighbours_A": {"Al": [1.69], "Rh": [2.11, 2.11]}, "next_atom_beyond_those_A": 2.68, "Voronoi_volume_A3": 11.5}, "top_over_its_two_ends_eV": {"r²SCAN": [1.09, 0.11]}, "top_over_the_lowest_form_eV": {"r²SCAN": 1.09}}, {"hop": 3, "between_forms": ["A", "A"], "atoms_that_move_A": [["F", 2.81]], "F_at_the_top": {"height_A": 0.74, "neighbours_A": {"Al": [1.71]}, "next_atom_beyond_those_A": 2.13, "Voronoi_volume_A3": 10.8, "Bader_charge_e": -0.97}, "top_over_its_two_ends_eV": {"r²SCAN": [1.23, 1.23]}, "top_over_the_lowest_form_eV": {"r²SCAN": 1.23}}, {"hop": 4, "between_forms": ["C", "E"], "atoms_that_move_A": [["F", 1.4]], "F_at_the_top": {"height_A": 0.61, "neighbours_A": {"Al": [1.74]}, "next_atom_beyond_those_A": 2.1, "Voronoi_volume_A3": 10.8, "Bader_charge_e": -0.95}, "top_over_its_two_ends_eV": {"r²SCAN": [0.4, 0.15]}, "top_over_the_lowest_form_eV": {"r²SCAN": 1.38}}, {"hop": 5, "between_forms": ["A", "D"], "atoms_that_move_A": [["F", 2.1]], "F_at_the_top": {"height_A": 1.09, "neighbours_A": {"Al": [1.71]}, "next_atom_beyond_those_A": 2.08, "Voronoi_volume_A3": 10.7, "Bader_charge_e": -0.98}, "top_over_its_two_ends_eV": {"r²SCAN": [1.38, 0.32]}, "top_over_the_lowest_form_eV": {"r²SCAN": 1.38}}, {"hop": 6, "between_forms": ["D", "E"], "atoms_that_move_A": [["F", 1.66]], "F_at_the_top": {"height_A": 1.16, "neighbours_A": {"Al": [1.76, 2.24, 2.34], "Rh": [2.06, 2.12]}, "next_atom_beyond_those_A": 2.93, "Voronoi_volume_A3": 10.4, "Bader_charge_e": -0.96}, "top_over_its_two_ends_eV": {"r²SCAN": [0.48, 0.31]}, "top_over_the_lowest_form_eV": {"r²SCAN": 1.54}}], "lowest_route_along_[1-10]": {"hops_in_a_repeat": 3, "repeat_A": {"[1-10]": 4.21, "[11-1]": 0.0}, "highest_hop": 3, "migration_barrier_eV": {"r²SCAN": 1.23, "PBEsol": 1.15, "RPBE": 1.06}}, "lowest_route_along_[11-1]": {"hops_in_a_repeat": 4, "repeat_A": {"[1-10]": 0.0, "[11-1]": 5.16}, "highest_hop": 6, "migration_barrier_eV": {"r²SCAN": 1.54, "PBEsol": 1.46, "RPBE": 1.37}}}], "result": {"in the perfect crystal": {"migration_barrier_eV": {"r²SCAN": 0.66, "PBEsol": 0.5, "RPBE": 0.54}}, "along [1-10]": {"migration_barrier_eV": {"r²SCAN": 1.23, "PBEsol": 1.15, "RPBE": 1.06}}, "along [11-1]": {"migration_barrier_eV": {"r²SCAN": 1.54, "PBEsol": 1.46, "RPBE": 1.37}}, "segregation_energy_eV_negative_if_bound": {"r²SCAN": -1.49, "PBEsol": -1.5, "RPBE": -1.36}, "easiest_top_over_the_lowest_state_in_the_perfect_crystal_eV": {"r²SCAN": -0.26, "PBEsol": -0.35, "RPBE": -0.3}, "easiest_direction_less_the_perfect_crystal_eV": {"r²SCAN": 0.56, "PBEsol": 0.66, "RPBE": 0.53}, "agreement": "The methods agree on the sign. In r²SCAN, PBEsol and RPBE the migration barrier is higher along the boundary. They span 0.13 eV, or 20% of the largest.", "with_the_segregation_energy_counted": {"about": "That difference plus the segregation energy is the change in the activation energy of the flux that this defect carries, while it's dilute and in equilibrium with the perfect crystal. A strongly bound one soon fills its sites, and then gains less. Another defect may carry more.", "easiest_direction_less_the_perfect_crystal_eV": {"r²SCAN": -0.93, "PBEsol": -0.85, "RPBE": -0.84}, "agreement": "The methods agree on the sign. In r²SCAN, PBEsol and RPBE that flux has a lower activation energy along the boundary. They span 0.09 eV, or 10% of the largest."}, "log10_rates": {"about": "The common logarithm of (kT/h) exp(−E/kT), per second, with that migration barrier as E. The prefactor is assumed, and entropies and correlation are left out, so it may be off by a few powers of ten. It's for a defect that is already there.", "at_100_C": {"easiest direction": {"r²SCAN": -3.7, "PBEsol": -2.6, "RPBE": -1.4, "spread": 2.3}, "perfect crystal": {"r²SCAN": 4.0, "PBEsol": 6.1, "RPBE": 5.6, "spread": 2.1}}, "at_400_C": {"easiest direction": {"r²SCAN": 3.9, "PBEsol": 4.5, "RPBE": 5.2, "spread": 1.3}, "perfect crystal": {"r²SCAN": 8.2, "PBEsol": 9.4, "RPBE": 9.1, "spread": 1.2}}}}, "structures": {"of": "F as an interstitial, at the boundary, relaxed in r²SCAN", "cell_A": [[8.4246, 5.159, 0.0], [-8.4246, 5.159, 0.0], [0.0, 0.0, 29.5467]], "boundary_at_z_A": 14.77, "symbols": "Al Rh Al Rh Rh Al Al Rh Al Rh Rh Al Al Rh Al Rh Rh Al Al Rh Al Rh Rh Al Al Rh Al Rh Al Rh Al Rh Al Rh Rh Al Rh Al Rh Al Rh Al Rh Al Al Rh Al Rh Al Rh Al Rh Al Rh Al Rh Al Rh Rh Al Rh Al Rh Al Rh Al Al Rh Al Rh Al Rh Al Rh Al Rh Rh Al Rh Al Rh Al Rh Al Rh Al Al Rh Al Rh Al Rh Al Rh Al Rh Al Rh Al Rh Rh Al Rh Al Rh Al Rh Al Al Rh Al Rh Al Rh Al Rh Al Rh Rh Al Rh Al Rh Al Rh Al Rh Al Al Rh Al Rh Al Rh Al Rh Al Rh Al Rh Al Rh Rh Al Rh Al Rh Al Rh Al Al Rh Al Rh Al Rh Al Rh Al Rh Rh Al Rh Al Rh Al Rh Al Rh Al Al Rh Al Rh Al Rh Al Rh Al Rh Al Rh Al Rh Rh Al Rh Al Rh Al Rh Al F", "lowest_form_A": [[-2.11, 5.2, 0.0], [-2.11, 7.79, 0.0], [-4.21, 6.93, 1.34], [-4.21, 9.49, 1.37], [-4.21, 9.49, 28.17], [-4.21, 6.93, 28.21], [2.11, 0.04, 0.0], [2.11, 2.63, 0.0], [0.0, 1.77, 1.34], [0.0, 4.33, 1.37], [0.0, 4.33, 28.17], [0.0, 1.77, 28.21], [2.11, 5.2, 0.0], [2.11, 7.79, 0.0], [0.0, 6.93, 1.34], [0.0, 9.49, 1.37], [0.0, 9.49, 28.17], [0.0, 6.93, 28.21], [6.32, 5.2, 0.0], [6.32, 7.79, 0.0], [4.21, 6.93, 1.34], [4.21, 9.49, 1.37], [4.21, 9.49, 28.17], [4.21, 6.93, 28.21], [-2.11, 8.62, 2.48], [-2.11, 6.06, 2.51], [-4.21, 5.18, 3.72], [-4.21, 7.75, 3.77], [-2.11, 6.89, 4.93], [-2.11, 9.47, 4.95], [-4.22, 8.61, 6.16], [-4.22, 6.02, 6.16], [-2.11, 5.16, 7.37], [-2.11, 7.74, 7.37], [-4.22, 9.46, 8.58], [-4.22, 6.87, 8.57], [-2.11, 6.01, 9.8], [-2.11, 8.59, 9.81], [-4.22, 7.72, 10.95], [-4.23, 10.32, 11.04], [-2.1, 9.43, 12.23], [-2.1, 6.84, 12.27], [-4.23, 5.98, 13.38], [-4.09, 8.46, 13.28], [-2.1, 10.29, 14.77], [-2.05, 7.67, 14.77], [-4.09, 8.46, 16.27], [-4.23, 5.98, 16.16], [-2.1, 6.84, 17.28], [-2.1, 9.43, 17.31], [-4.23, 10.32, 18.51], [-4.22, 7.72, 18.59], [-2.11, 8.59, 19.74], [-2.11, 6.01, 19.75], [-4.22, 6.87, 20.98], [-4.22, 9.46, 20.96], [-2.11, 5.16, 22.18], [-2.11, 7.74, 22.18], [-4.22, 6.02, 23.39], [-4.22, 8.61, 23.38], [-2.11, 9.47, 24.6], [-2.11, 6.89, 24.61], [-4.21, 7.75, 25.78], [-4.21, 5.18, 25.83], [-2.11, 6.05, 27.04], [-2.11, 8.62, 27.07], [2.1, 3.46, 2.48], [2.1, 0.9, 2.5], [-0.0, 0.02, 3.72], [-0.0, 2.59, 3.77], [2.1, 1.73, 4.93], [2.1, 4.31, 4.94], [-0.0, 3.45, 6.16], [-0.0, 0.86, 6.16], [2.1, 0.0, 7.37], [2.1, 2.58, 7.37], [-0.01, 4.3, 8.58], [-0.01, 1.71, 8.59], [2.1, 0.85, 9.8], [2.09, 3.44, 9.81], [-0.01, 2.56, 10.98], [-0.0, 5.14, 11.02], [2.09, 4.27, 12.22], [2.08, 1.7, 12.29], [-0.05, 0.8, 13.38], [-0.03, 3.4, 13.42], [1.97, 5.19, 14.77], [1.79, 2.32, 14.77], [-0.03, 3.4, 16.13], [-0.05, 0.8, 16.16], [2.08, 1.7, 17.26], [2.09, 4.27, 17.33], [-0.0, 5.14, 18.52], [-0.01, 2.56, 18.57], [2.09, 3.44, 19.74], [2.1, 0.85, 19.74], [-0.01, 1.71, 20.96], [-0.01, 4.3, 20.97], [2.1, 0.0, 22.17], [2.1, 2.58, 22.18], [-0.0, 0.86, 23.38], [-0.0, 3.45, 23.38], [2.1, 4.31, 24.6], [2.1, 1.73, 24.61], [-0.0, 2.59, 25.78], [-0.0, 0.02, 25.83], [2.1, 0.9, 27.04], [2.1, 3.46, 27.07], [2.1, 8.62, 2.48], [2.1, 6.06, 2.51], [-0.0, 5.18, 3.72], [-0.0, 7.75, 3.77], [2.1, 6.89, 4.93], [2.1, 9.47, 4.94], [-0.0, 8.61, 6.16], [-0.0, 6.02, 6.16], [2.1, 5.16, 7.37], [2.1, 7.75, 7.37], [-0.0, 9.46, 8.58], [-0.0, 6.88, 8.58], [2.1, 6.02, 9.78], [2.1, 8.6, 9.81], [-0.0, 7.73, 10.98], [0.0, 10.3, 11.02], [2.1, 9.42, 12.25], [2.1, 6.86, 12.27], [-0.01, 5.99, 13.38], [-0.0, 8.55, 13.43], [2.09, 10.22, 14.77], [2.1, 7.7, 14.77], [-0.0, 8.55, 16.12], [-0.01, 5.99, 16.16], [2.1, 6.86, 17.27], [2.1, 9.42, 17.3], [0.0, 10.3, 18.52], [-0.0, 7.73, 18.57], [2.1, 8.6, 19.74], [2.1, 6.02, 19.76], [-0.0, 6.88, 20.96], [-0.0, 9.46, 20.97], [2.1, 5.16, 22.18], [2.1, 7.75, 22.18], [-0.0, 6.02, 23.38], [-0.0, 8.61, 23.38], [2.1, 9.47, 24.6], [2.1, 6.89, 24.61], [-0.0, 7.75, 25.78], [-0.0, 5.18, 25.83], [2.1, 6.06, 27.04], [2.1, 8.62, 27.07], [6.32, 8.62, 2.48], [6.32, 6.05, 2.51], [4.21, 5.18, 3.72], [4.21, 7.75, 3.77], [6.32, 6.89, 4.94], [6.32, 9.47, 4.94], [4.21, 8.61, 6.16], [4.21, 6.02, 6.16], [6.31, 5.16, 7.38], [6.31, 7.74, 7.37], [4.21, 9.46, 8.58], [4.21, 6.88, 8.58], [6.31, 6.01, 9.8], [6.31, 8.59, 9.81], [4.2, 7.74, 10.96], [4.2, 10.3, 11.03], [6.32, 9.42, 12.24], [6.31, 6.87, 12.27], [4.23, 6.08, 13.38], [4.21, 8.56, 13.42], [6.3, 10.28, 14.77], [6.3, 7.71, 14.77], [4.21, 8.56, 16.12], [4.23, 6.08, 16.17], [6.31, 6.87, 17.28], [6.32, 9.42, 17.31], [4.2, 10.3, 18.52], [4.2, 7.74, 18.59], [6.31, 8.59, 19.74], [6.31, 6.01, 19.75], [4.21, 6.88, 20.97], [4.21, 9.46, 20.97], [6.31, 5.16, 22.17], [6.31, 7.74, 22.18], [4.21, 6.02, 23.38], [4.21, 8.61, 23.38], [6.32, 9.47, 24.6], [6.32, 6.89, 24.61], [4.21, 7.75, 25.78], [4.21, 5.18, 25.83], [6.32, 6.05, 27.04], [6.32, 8.62, 27.07], [3.51, 3.89, 14.77]], "top_of_the_easiest_route_A": [[-2.11, 5.2, 0.0], [-2.11, 7.79, 0.0], [-4.21, 6.93, 1.34], [-4.21, 9.49, 1.37], [-4.21, 9.49, 28.17], [-4.21, 6.93, 28.21], [2.11, 0.04, 0.0], [2.11, 2.63, 0.0], [0.0, 1.77, 1.34], [0.0, 4.33, 1.37], [0.0, 4.33, 28.17], [0.0, 1.77, 28.21], [2.11, 5.2, 0.0], [2.11, 7.79, 0.0], [0.0, 6.93, 1.34], [0.0, 9.49, 1.37], [0.0, 9.49, 28.17], [0.0, 6.93, 28.21], [6.32, 5.2, 0.0], [6.32, 7.79, 0.0], [4.21, 6.93, 1.34], [4.21, 9.49, 1.37], [4.21, 9.49, 28.17], [4.21, 6.93, 28.21], [-2.1, 8.61, 2.47], [-2.1, 6.05, 2.5], [-4.21, 5.17, 3.72], [-4.21, 7.74, 3.76], [-2.1, 6.87, 4.93], [-2.1, 9.45, 4.94], [-4.21, 8.59, 6.15], [-4.21, 6.0, 6.15], [-2.1, 5.14, 7.36], [-2.1, 7.72, 7.36], [-4.21, 9.43, 8.56], [-4.2, 6.84, 8.56], [-2.1, 5.98, 9.78], [-2.1, 8.56, 9.8], [-4.2, 7.69, 10.95], [-4.2, 10.26, 11.01], [-2.11, 9.39, 12.22], [-2.11, 6.83, 12.26], [-4.17, 5.92, 13.35], [-4.2, 8.49, 13.4], [-2.09, 10.28, 14.76], [-2.1, 7.7, 14.75], [-4.11, 8.58, 16.16], [-4.22, 6.05, 16.14], [-2.1, 6.88, 17.27], [-2.07, 9.46, 17.3], [-4.17, 10.36, 18.56], [-4.19, 7.76, 18.58], [-2.1, 8.62, 19.74], [-2.1, 6.04, 19.76], [-4.2, 6.91, 20.97], [-4.2, 9.49, 20.99], [-2.1, 5.19, 22.18], [-2.1, 7.77, 22.19], [-4.21, 6.05, 23.39], [-4.21, 8.63, 23.4], [-2.1, 9.49, 24.61], [-2.1, 6.9, 24.62], [-4.21, 7.76, 25.78], [-4.21, 5.19, 25.83], [-2.1, 6.06, 27.04], [-2.1, 8.63, 27.07], [2.11, 3.45, 2.47], [2.11, 0.89, 2.5], [0.0, 0.01, 3.72], [0.0, 2.58, 3.76], [2.11, 1.71, 4.92], [2.11, 4.3, 4.93], [0.0, 3.43, 6.15], [0.0, 0.84, 6.15], [2.11, -0.03, 7.35], [2.11, 2.55, 7.36], [0.0, 4.27, 8.56], [0.0, 1.68, 8.56], [2.11, 0.81, 9.77], [2.11, 3.4, 9.78], [0.01, 2.53, 10.95], [0.01, 5.11, 11.01], [2.11, 4.22, 12.18], [2.12, 1.62, 12.17], [-0.02, 0.76, 13.35], [0.0, 3.33, 13.4], [2.12, 5.41, 14.44], [2.12, 2.21, 14.5], [-0.09, 3.42, 16.16], [0.02, 0.89, 16.14], [2.11, 1.74, 17.28], [2.11, 4.39, 17.65], [-0.03, 5.2, 18.56], [-0.01, 2.6, 18.58], [2.11, 3.46, 19.84], [2.11, 0.88, 19.76], [0.0, 1.75, 20.97], [-0.0, 4.33, 20.99], [2.11, 0.03, 22.18], [2.11, 2.6, 22.2], [0.0, 0.89, 23.39], [0.0, 3.47, 23.4], [2.11, 4.33, 24.61], [2.11, 1.74, 24.63], [0.0, 2.6, 25.78], [0.0, 0.03, 25.83], [2.11, 0.9, 27.05], [2.11, 3.47, 27.08], [2.11, 8.61, 2.47], [2.11, 6.05, 2.5], [0.0, 5.17, 3.72], [0.0, 7.74, 3.76], [2.11, 6.87, 4.93], [2.11, 9.45, 4.93], [0.0, 8.59, 6.15], [0.0, 6.0, 6.15], [2.11, 5.14, 7.35], [2.11, 7.72, 7.36], [0.0, 9.43, 8.57], [0.0, 6.84, 8.57], [2.11, 5.98, 9.77], [2.11, 8.56, 9.79], [0.0, 7.69, 10.96], [-0.0, 10.26, 11.01], [2.11, 9.37, 12.22], [2.12, 6.85, 12.2], [-0.01, 5.95, 13.36], [-0.01, 8.51, 13.41], [2.12, 10.2, 14.76], [2.12, 7.75, 14.78], [0.01, 8.59, 16.11], [-0.02, 6.02, 16.18], [2.12, 6.9, 17.28], [2.11, 9.46, 17.3], [0.02, 10.35, 18.51], [0.01, 7.77, 18.57], [2.11, 8.63, 19.75], [2.11, 6.1, 19.84], [0.0, 6.91, 20.98], [0.0, 9.5, 20.97], [2.11, 5.2, 22.2], [2.11, 7.79, 22.21], [0.0, 6.04, 23.4], [0.0, 8.63, 23.39], [2.11, 9.49, 24.61], [2.11, 6.91, 24.62], [0.0, 7.76, 25.78], [0.0, 5.19, 25.83], [2.11, 6.06, 27.05], [2.11, 8.63, 27.07], [6.32, 8.61, 2.47], [6.32, 6.05, 2.5], [4.22, 5.17, 3.72], [4.21, 7.74, 3.76], [6.32, 6.87, 4.93], [6.32, 9.45, 4.94], [4.22, 8.59, 6.15], [4.22, 6.0, 6.15], [6.32, 5.14, 7.36], [6.32, 7.72, 7.36], [4.22, 9.43, 8.57], [4.22, 6.84, 8.57], [6.32, 5.98, 9.78], [6.33, 8.56, 9.8], [4.23, 7.69, 10.96], [4.23, 10.26, 11.01], [6.34, 9.39, 12.22], [6.34, 6.83, 12.26], [4.24, 5.95, 13.36], [4.24, 8.51, 13.41], [6.32, 10.28, 14.76], [6.33, 7.7, 14.75], [4.22, 8.59, 16.12], [4.25, 6.02, 16.18], [6.32, 6.88, 17.27], [6.3, 9.46, 17.31], [4.21, 10.35, 18.51], [4.22, 7.77, 18.57], [6.32, 8.62, 19.74], [6.33, 6.04, 19.76], [4.22, 6.91, 20.98], [4.22, 9.5, 20.97], [6.33, 5.19, 22.18], [6.32, 7.77, 22.19], [4.22, 6.04, 23.4], [4.22, 8.63, 23.39], [6.32, 9.49, 24.61], [6.32, 6.9, 24.62], [4.21, 7.76, 25.78], [4.22, 5.19, 25.83], [6.32, 6.06, 27.04], [6.32, 8.63, 27.07], [2.12, 4.08, 15.51]]}, "run_times": ["search for forms and paths on the learned potential PET-MAD (193 atoms): 1,009 s on 16 vCPUs (Intel Xeon).", "r²SCAN relaxations of forms, paths and saddles in the DFT code, 25 runs (193 atoms): 93 to 3,108 s each on 16 vCPUs (AMD EPYC, AMD EPYC 9755, Intel Xeon, Intel Xeon 6975P-C).", "search for forms and paths on the learned potential PET-MAD, 11 runs (129 to 193 atoms): 3 to 732 s each on 8 vCPUs (AMD EPYC, Intel Xeon).", "r²SCAN single point, with a search for lower electronic states, in the DFT code, 17 runs (128 to 433 atoms): 35 to 189 s each on one H100.", "PBEsol stresses of the perfect crystal, for its lattice, in the DFT code (2 atoms): 10 s on 16 vCPUs (AMD EPYC).", "PBEsol single point, with a search for lower electronic states, in the DFT code, 5 runs (129 to 193 atoms): 23 to 28 s each on one H100.", "RPBE stresses of the perfect crystal, for its lattice, in the DFT code (2 atoms): 8 s on 16 vCPUs (AMD EPYC).", "RPBE single point, with a search for lower electronic states, in the DFT code, 5 runs (129 to 193 atoms): 24 to 42 s each on one H100.", "PBEsol single point, with a search for lower electronic states, in the DFT code, 2 runs (128 to 192 atoms): 127 to 922 s each on 16 vCPUs (AMD EPYC, Intel Xeon).", "RPBE single point, with a search for lower electronic states, in the DFT code, 2 runs (128 to 192 atoms): 123 to 875 s each on 16 vCPUs (AMD EPYC, Intel Xeon).", "r²SCAN relaxations of forms, paths and saddles in the DFT code, 2 runs (129 atoms): 431 to 491 s each on 8 vCPUs (Intel Xeon).", "r²SCAN relaxation (129 atoms): 92 s on 8 vCPUs (AMD EPYC).", "r²SCAN relaxation (433 atoms): 25 s on one H100."]}